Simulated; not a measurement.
{"material": "Cmc2₁ Ge₂ON₂(110) on F-43m AlP(110)", "family": "junctions of semiconductors and insulators", "design": {"substrate": "AlP", "film": "Ge2ON2", "fit": 1}, "method": "One abrupt interface between two stoichiometric slabs in vacuum, at 0 K, with the film strained to the substrate. Indices are on the axes of each space group's standard setting. Each crystal was relaxed beforehand in r²SCAN+rVV10 in VASP. The learned potential PET-MAD ranked its faces and endings, and with D3 chose the arrangement, and but for magnetic metals and some other magnets set the film's thinning and inner displacements and each slab's far face, which DFT holds as they are. r²SCAN+rVV10 in our DFT code (PAW, 480 eV, dipole correction) relaxed up to 6 Å on each side of the interface, and the same atoms of each slab alone, for up to three pairs of endings. The values are those of the pair with the highest work of separation less the cost of its two cuts, which is the potential's less what the bare slabs gain in DFT. Band edges are those of the unstrained bulk crystals in HSE06, plus any spin–orbit shift from r²SCAN in VASP, lined up by the atoms' potentials in each slab's middle, and followed to the interface along any field there.", "check_against_measurements": {"summary": "The valence offsets were compared with published measurements on 103 pairs, whatever face was measured, and the conduction offsets on 40, many of them derived from measured gaps. They were 0.91 and 0.93 eV off (root mean square). Half of the valence offsets were within 0.38 eV, but 19 missed by over 1 eV, and the worst by 3.9 eV. Sorted afterwards, those with a face that is said to be made neutral by a partly filled plane, or with a warning of a field, did no better than predicting no change, and those with a gap of over 6 eV were about 1.2 eV off. The work and the dipole are unchecked. About a fifth of the library was added after this comparison: most of its magnets, ordered alloys and semimetals, every crystal of over 24 atoms, and those with Pr, Nd or a noble gas.", "properties": {"valence offset": {"bar": "missed, with a mean error in a change of 0.92 eV, against a bar of 0.35 and 1.76 for predicting no change", "least_change_taken_as_resolved": "0.95 eV"}, "conduction offset": {"bar": "missed, with a mean error in a change of 0.70 eV, against a bar of 0.35 and 1.42 for predicting no change", "least_change_taken_as_resolved": "0.95 eV"}}}, "known_limit": "Our DFT code often warns that a k-mesh, which is shifted off Γ, lacks the crystal's symmetry. For 107 bulk crystals with that warning, the HSE06 gaps were within 0.1 eV of VASP's. Its effect on the slabs is untested.", "warnings": ["Nothing tests how far the two crystals would react in time, or whether this interface could be grown. Other faces, endings or oxygen contents can give very different values."], "caution": "Some of these results are doubtful; see the notes after them.", "substrate": {"formula": "AlP", "space_group": "F-43m", "lattice_lengths_A": [5.464, 5.464, 5.464], "face": "(110)", "cells_in_the_ending": 1, "outer_planes_before_relaxing": "AlP, AlP at 1.9 Å", "on_the_relaxed_bare_face": "each element's outermost atom lies at a depth of 0.0 Å for P and 0.6 Å for Al", "hse06_gap_eV": 2.27, "r2scan_rvv10_gap_without_spin_orbit_coupling_eV": 1.86, "spin_orbit_coupling_included": false, "bare_ionisation_energy_eV": 6.29, "bare_electron_affinity_eV": 4.03}, "film": {"formula": "Ge2ON2", "space_group": "Cmc2_1", "lattice_lengths_A": [9.301, 5.747, 5.109], "face": "(110)", "cells_in_the_ending": 1, "outer_planes_before_relaxing": "GeN, O at 0.4 Å, GeN at 1.4 Å, GeN at 1.9 Å", "on_the_relaxed_bare_face": "each element's outermost atom lies at a depth of 0.0 Å for N, 0.4 Å for Ge and 0.4 Å for O", "note": "The lattice lengths are the unstrained crystal's, and the bare levels the strained film's.", "hse06_gap_eV": 4.46, "r2scan_rvv10_gap_without_spin_orbit_coupling_eV": 3.38, "spin_orbit_coupling_included": true, "bare_ionisation_energy_eV": 7.92, "bare_electron_affinity_eV": 3.46}, "fit": "3 cells of Ge₂ON₂(110) on 4 of AlP(110), with [1-10] along [001], in 84.4 Å² and 200 atoms; the film is strained by +0.8% and −0.1% in the plane and +0.1% along its normal", "values": {"valence_offset_eV": -1.69, "conduction_offset_eV": 0.5, "work_of_separation_J_per_m2": 1.5, "shortest_distance_across_A": 1.74, "interface_dipole_eV": -0.06, "alignment": "straddling (type I), with the lower conduction edge in AlP and the higher valence edge in AlP"}, "standard_errors": {}, "definitions": {"valence_offset_eV": "The film's valence edge less the substrate's.", "conduction_offset_eV": "The film's conduction edge less the substrate's.", "work_of_separation_J_per_m2": "The energy to part the interface into two relaxed slabs, with the film still strained.", "shortest_distance_across_A": "The shortest distance between an atom of the substrate and one of the film.", "interface_dipole_eV": "How far joining raises the film's levels against the substrate's, from where a common vacuum level puts them."}, "search": ["the learned potential PET-MAD, with D3's dispersion, relaxed 32 placings, and has a work of separation of 1.48 J/m² for this one", "AlP ends, before relaxing and in one cell of its face, in AlP, AlP at 1.9 Å", "Ge₂ON₂ ends, before relaxing and in one cell of its face, in GeN, O at 0.4 Å, GeN at 1.4 Å, GeN at 1.9 Å"], "other_endings": [], "bonding": "shortest distance across 1.74 Å (N–P, the film's atom first); contacts within 1.17 times their covalent radii and 0.7 Å of both atoms' shortest: N–P 2.4 per nm² at 1.74–1.77 Å, O–Al 3.6 per nm² at 1.75–1.89 Å, N–Al 1.2 per nm² at 1.85 Å, Ge–P 2.4 per nm² at 2.29–2.41 Å", "structure": {"cell_A": [[0.0, 5.464, 0.0], [-15.453, 0.0, 0.0], [0.0, 0.0, 50.4]], "symbols": "Al P Al P Al P Al P Al P Al P Al P Al P Al P Al P Al P Al P Al P Al P Al P Al P Al P Al P Al P Al P Al P Al P Al P Al P Al P Al P Al P Al P Al P Al P Al P Al P Al P Al P Al P Al P Al P Al P Al P Al P N Ge O N Ge Ge N O Ge N N Ge O N Ge Ge N O Ge N N Ge O N Ge Ge N O Ge N N Ge O N Ge Ge N O Ge N N Ge O N Ge Ge N O Ge N N Ge O N Ge Ge N O Ge N N Ge O N Ge Ge N O Ge N N Ge O N Ge Ge N O Ge N N Ge O N Ge Ge N O Ge N N Ge O N Ge Ge N O Ge N N Ge O N Ge Ge N O Ge N N Ge O N Ge Ge N O Ge N", "substrate_atoms": 80, "positions_from_the_learned_potential_A": [[-9.66, 2.33, 7.35], [-11.6, 1.22, 6.74], [-11.59, 0.0, 8.77], [-9.66, 4.1, 8.86], [-9.66, 2.72, 10.8], [-11.59, 1.34, 10.76], [-11.59, 0.0, 12.71], [-9.66, 4.1, 12.71], [-9.66, 2.73, 14.64], [-11.59, 1.37, 14.64], [-11.59, 0.0, 16.57], [-9.66, 4.1, 16.57], [-9.66, 2.73, 18.5], [-11.59, 1.37, 18.5], [-11.55, 5.43, 20.39], [-9.6, 4.13, 20.45], [-9.66, 2.85, 22.41], [-11.55, 1.46, 22.25], [-11.77, 0.3, 24.22], [-9.93, 4.3, 24.36], [-5.8, 2.33, 7.35], [-7.73, 1.22, 6.74], [-7.73, 0.0, 8.77], [-5.8, 4.1, 8.86], [-5.79, 2.72, 10.8], [-7.73, 1.34, 10.76], [-7.73, 0.0, 12.71], [-5.8, 4.1, 12.71], [-5.8, 2.73, 14.64], [-7.73, 1.37, 14.64], [-7.73, 0.0, 16.57], [-5.8, 4.1, 16.57], [-5.8, 2.73, 18.5], [-7.73, 1.37, 18.5], [-7.72, 0.1, 20.5], [-5.84, 4.11, 20.46], [-5.76, 2.85, 22.44], [-7.73, 1.44, 22.54], [-7.74, 5.46, 24.46], [-5.56, 4.32, 24.4], [-1.94, 2.33, 7.35], [-3.87, 1.22, 6.74], [-3.86, 0.0, 8.77], [-1.93, 4.1, 8.86], [-1.93, 2.72, 10.8], [-3.86, 1.34, 10.76], [-3.86, 0.0, 12.71], [-1.93, 4.1, 12.71], [-1.93, 2.73, 14.64], [-3.86, 1.37, 14.64], [-3.86, 0.0, 16.57], [-1.93, 4.1, 16.57], [-1.93, 2.73, 18.5], [-3.86, 1.37, 18.5], [-3.91, 5.43, 20.42], [-1.93, 4.12, 20.37], [-1.88, 2.5, 22.04], [-3.91, 1.38, 22.37], [-3.61, 0.28, 24.43], [-2.21, 3.99, 23.81], [-13.53, 2.33, 7.35], [-0.0, 1.22, 6.74], [-0.0, 0.0, 8.77], [-13.52, 4.1, 8.86], [-13.52, 2.72, 10.8], [-15.45, 1.34, 10.76], [0.0, 0.0, 12.71], [-13.52, 4.1, 12.71], [-13.52, 2.73, 14.64], [0.0, 1.37, 14.64], [0.0, 0.0, 16.57], [-13.52, 4.1, 16.57], [-13.52, 2.73, 18.5], [0.0, 1.37, 18.5], [-0.01, 0.04, 20.44], [-13.54, 4.14, 20.36], [-13.59, 2.56, 22.05], [-15.43, 1.18, 22.53], [-0.0, 4.16, 24.39], [-13.25, 4.0, 23.89], [-2.85, 4.33, 43.66], [-4.48, 4.66, 43.23], [-5.2, 0.77, 43.23], [-5.49, 3.45, 42.41], [-2.14, 3.63, 42.17], [-4.69, 1.88, 41.92], [-2.9, 2.01, 41.66], [-2.45, 4.67, 40.75], [-2.12, 0.9, 40.41], [-5.47, 1.25, 40.4], [-2.89, 1.22, 38.79], [-4.69, 1.56, 38.77], [-5.05, 3.23, 38.37], [-5.47, 0.45, 37.54], [-2.11, 0.62, 37.25], [-4.69, 4.33, 37.05], [-2.89, 4.5, 36.76], [-2.47, 1.73, 35.93], [-2.11, 3.4, 35.53], [-5.47, 3.73, 35.51], [-2.89, 3.67, 33.89], [-4.69, 4.0, 33.87], [-5.05, 0.21, 33.47], [-5.47, 2.9, 32.65], [-2.11, 3.06, 32.35], [-4.69, 1.31, 32.16], [-2.89, 1.48, 31.86], [-2.47, 4.17, 31.04], [-2.11, 0.38, 30.63], [-5.46, 0.67, 30.61], [-2.88, 0.71, 28.96], [-4.7, 0.96, 29.0], [-5.14, 2.61, 28.58], [-5.44, 5.33, 27.73], [-2.13, 5.45, 27.48], [-4.75, 3.69, 27.28], [-2.91, 3.84, 27.08], [-2.68, 1.06, 25.92], [-2.08, 2.84, 25.78], [-5.54, 3.14, 25.71], [-8.0, 4.33, 43.66], [-9.63, 4.66, 43.23], [-10.35, 0.77, 43.23], [-10.64, 3.45, 42.41], [-7.29, 3.63, 42.17], [-9.84, 1.88, 41.92], [-8.05, 2.01, 41.66], [-7.6, 4.67, 40.75], [-7.27, 0.9, 40.41], [-10.62, 1.25, 40.4], [-8.04, 1.22, 38.79], [-9.84, 1.56, 38.77], [-10.2, 3.23, 38.37], [-10.62, 0.45, 37.54], [-7.26, 0.62, 37.25], [-9.84, 4.33, 37.05], [-8.04, 4.5, 36.76], [-7.62, 1.73, 35.93], [-7.26, 3.4, 35.53], [-10.62, 3.73, 35.51], [-8.04, 3.67, 33.89], [-9.84, 4.0, 33.87], [-10.2, 0.21, 33.47], [-10.62, 2.9, 32.65], [-7.26, 3.06, 32.35], [-9.84, 1.31, 32.16], [-8.04, 1.48, 31.86], [-7.62, 4.17, 31.04], [-7.26, 0.38, 30.63], [-10.61, 0.68, 30.62], [-8.03, 0.71, 28.99], [-9.83, 0.99, 29.02], [-10.4, 2.58, 28.53], [-10.56, 5.33, 27.76], [-7.26, 5.37, 27.56], [-9.79, 3.71, 27.36], [-7.98, 3.72, 27.23], [-7.65, 0.88, 26.07], [-7.46, 2.8, 25.61], [-10.5, 3.29, 25.7], [-13.15, 4.33, 43.66], [-14.78, 4.66, 43.23], [-0.04, 0.77, 43.23], [-0.34, 3.45, 42.41], [-12.44, 3.63, 42.17], [-14.99, 1.88, 41.92], [-13.2, 2.01, 41.66], [-12.75, 4.67, 40.75], [-12.42, 0.9, 40.41], [-0.32, 1.25, 40.4], [-13.2, 1.22, 38.79], [-14.99, 1.56, 38.77], [-15.35, 3.23, 38.37], [-0.32, 0.45, 37.54], [-12.41, 0.62, 37.25], [-14.99, 4.33, 37.05], [-13.2, 4.5, 36.76], [-12.77, 1.73, 35.93], [-12.41, 3.4, 35.53], [-0.32, 3.73, 35.51], [-13.2, 3.67, 33.89], [-14.99, 4.0, 33.87], [-15.35, 0.21, 33.47], [-0.32, 2.9, 32.65], [-12.41, 3.06, 32.35], [-14.99, 1.31, 32.16], [-13.2, 1.48, 31.86], [-12.77, 4.17, 31.04], [-12.41, 0.38, 30.63], [-0.3, 0.66, 30.61], [-13.19, 0.71, 28.95], [-15.0, 1.03, 29.01], [-15.34, 2.74, 28.78], [-0.3, 5.42, 27.68], [-12.34, 0.01, 27.5], [-14.95, 3.75, 27.41], [-13.12, 3.86, 27.13], [-12.4, 1.08, 25.84], [-12.34, 2.95, 25.72], [-0.27, 3.11, 25.9]], "relaxed_positions_A": [[-9.66, 2.33, 7.35], [-11.6, 1.22, 6.74], [-11.59, 0.0, 8.77], [-9.66, 4.1, 8.86], [-9.66, 2.72, 10.8], [-11.59, 1.34, 10.76], [-11.59, 0.0, 12.71], [-9.66, 4.1, 12.71], [-9.66, 2.73, 14.64], [-11.59, 1.37, 14.64], [-11.59, 0.0, 16.57], [-9.66, 4.1, 16.57], [-9.66, 2.73, 18.5], [-11.59, 1.37, 18.5], [-11.52, 5.5, 20.45], [-9.61, 4.11, 20.45], [-9.69, 2.85, 22.46], [-11.55, 1.42, 22.34], [-11.9, 0.47, 24.57], [-10.0, 4.36, 24.37], [-5.8, 2.33, 7.35], [-7.73, 1.22, 6.74], [-7.73, 0.0, 8.77], [-5.8, 4.1, 8.86], [-5.79, 2.72, 10.8], [-7.73, 1.34, 10.76], [-7.73, 0.0, 12.71], [-5.8, 4.1, 12.71], [-5.8, 2.73, 14.64], [-7.73, 1.37, 14.64], [-7.73, 0.0, 16.57], [-5.8, 4.1, 16.57], [-5.8, 2.73, 18.5], [-7.73, 1.37, 18.5], [-7.73, 0.06, 20.51], [-5.84, 4.07, 20.48], [-5.76, 2.75, 22.46], [-7.74, 1.37, 22.55], [-7.8, 5.37, 24.51], [-5.6, 4.2, 24.44], [-1.94, 2.33, 7.35], [-3.87, 1.22, 6.74], [-3.86, 0.0, 8.77], [-1.93, 4.1, 8.86], [-1.93, 2.72, 10.8], [-3.86, 1.34, 10.76], [-3.86, 0.0, 12.71], [-1.93, 4.1, 12.71], [-1.93, 2.73, 14.64], [-3.86, 1.37, 14.64], [-3.86, 0.0, 16.57], [-1.93, 4.1, 16.57], [-1.93, 2.73, 18.5], [-3.86, 1.37, 18.5], [-3.93, 5.43, 20.44], [-1.93, 4.18, 20.36], [-1.95, 2.6, 22.06], [-3.88, 1.29, 22.43], [-3.61, 0.11, 24.5], [-2.08, 3.89, 23.98], [-13.53, 2.33, 7.35], [-0.0, 1.22, 6.74], [-0.0, 0.0, 8.77], [-13.52, 4.1, 8.86], [-13.52, 2.72, 10.8], [-15.45, 1.34, 10.76], [0.0, 0.0, 12.71], [-13.52, 4.1, 12.71], [-13.52, 2.73, 14.64], [0.0, 1.37, 14.64], [0.0, 0.0, 16.57], [-13.52, 4.1, 16.57], [-13.52, 2.73, 18.5], [0.0, 1.37, 18.5], [0.03, 0.07, 20.49], [-13.49, 4.21, 20.3], [-13.41, 2.82, 22.13], [-15.4, 1.46, 22.46], [0.12, 3.07, 24.33], [-13.5, 4.32, 23.92], [-2.84, 4.08, 43.75], [-4.47, 4.41, 43.33], [-5.18, 0.52, 43.33], [-5.47, 3.2, 42.51], [-2.13, 3.38, 42.26], [-4.68, 1.63, 42.02], [-2.88, 1.76, 41.75], [-2.44, 4.42, 40.84], [-2.1, 0.65, 40.51], [-5.46, 1.0, 40.49], [-2.88, 0.97, 38.88], [-4.67, 1.31, 38.86], [-5.04, 2.98, 38.46], [-5.46, 0.2, 37.64], [-2.1, 0.37, 37.34], [-4.67, 4.08, 37.15], [-2.88, 4.25, 36.85], [-2.46, 1.48, 36.03], [-2.1, 3.15, 35.62], [-5.46, 3.48, 35.6], [-2.88, 3.42, 33.99], [-4.67, 3.75, 33.97], [-5.04, -0.04, 33.57], [-5.46, 2.65, 32.74], [-2.1, 2.82, 32.45], [-4.67, 1.07, 32.25], [-2.88, 1.23, 31.96], [-2.46, 3.92, 31.13], [-2.1, 0.13, 30.73], [-5.45, 0.46, 30.71], [-2.88, 0.43, 29.06], [-4.69, 0.7, 29.06], [-5.16, 2.32, 28.58], [-5.47, 5.04, 27.84], [-2.12, 5.16, 27.58], [-4.76, 3.44, 27.31], [-2.93, 3.59, 27.16], [-2.81, 0.84, 26.05], [-2.12, 2.58, 25.86], [-5.53, 2.97, 25.71], [-7.99, 4.08, 43.75], [-9.62, 4.41, 43.33], [-10.33, 0.52, 43.33], [-10.63, 3.2, 42.51], [-7.28, 3.38, 42.26], [-9.83, 1.63, 42.02], [-8.03, 1.76, 41.75], [-7.59, 4.42, 40.84], [-7.25, 0.65, 40.51], [-10.61, 1.0, 40.49], [-8.03, 0.97, 38.88], [-9.83, 1.31, 38.86], [-10.19, 2.98, 38.46], [-10.61, 0.2, 37.64], [-7.25, 0.37, 37.34], [-9.83, 4.08, 37.15], [-8.03, 4.25, 36.85], [-7.61, 1.48, 36.03], [-7.25, 3.15, 35.62], [-10.61, 3.48, 35.6], [-8.03, 3.42, 33.99], [-9.83, 3.75, 33.97], [-10.19, -0.04, 33.57], [-10.61, 2.65, 32.74], [-7.25, 2.82, 32.45], [-9.83, 1.07, 32.25], [-8.03, 1.23, 31.96], [-7.61, 3.92, 31.13], [-7.25, 0.13, 30.73], [-10.63, 0.57, 30.71], [-8.02, 0.4, 29.1], [-9.84, 0.5, 29.07], [-10.31, 1.78, 28.01], [-10.66, 4.51, 28.38], [-7.28, 5.09, 27.63], [-9.82, 3.3, 27.32], [-8.0, 3.47, 27.25], [-7.63, 0.67, 26.17], [-7.45, 2.58, 25.64], [-10.54, 3.29, 25.62], [-13.14, 4.08, 43.75], [-14.77, 4.41, 43.33], [-0.03, 0.52, 43.33], [-0.32, 3.2, 42.51], [-12.43, 3.38, 42.26], [-14.98, 1.63, 42.02], [-13.19, 1.76, 41.75], [-12.74, 4.42, 40.84], [-12.41, 0.65, 40.51], [-0.31, 1.0, 40.49], [-13.18, 0.97, 38.88], [-14.98, 1.31, 38.86], [-15.34, 2.98, 38.46], [-0.3, 0.2, 37.64], [-12.4, 0.37, 37.34], [-14.98, 4.08, 37.15], [-13.18, 4.25, 36.85], [-12.76, 1.48, 36.03], [-12.4, 3.15, 35.62], [-0.31, 3.48, 35.6], [-13.18, 3.42, 33.99], [-14.98, 3.75, 33.97], [-15.34, -0.04, 33.57], [-0.3, 2.65, 32.74], [-12.4, 2.82, 32.45], [-14.98, 1.07, 32.25], [-13.18, 1.23, 31.96], [-12.76, 3.92, 31.13], [-12.4, 0.13, 30.73], [-0.3, 0.39, 30.72], [-13.2, 0.27, 29.08], [-14.97, 0.64, 29.07], [-15.38, 2.34, 28.84], [-0.32, 4.99, 27.8], [-12.33, -0.59, 27.7], [-14.95, 3.3, 27.42], [-13.16, 3.36, 27.13], [-12.1, 0.4, 26.31], [-12.44, 2.76, 25.43], [-0.31, 2.48, 26.03]], "largest_force_eV_per_A": 0.043}, "notes_on_the_results": {"warnings": ["The joined cell has rearranged, moving an atom of Al in AlP by 2.4 Å, and another search could end elsewhere.", "The crystals have begun to react or mix, and the values include that. These atoms have lost at least half of their shortest bonds to their own crystal, and are bonded to the other: 1 O of Ge₂ON₂ (from Ge to Al)."]}, "run_times": ["structure search with the learned potential PET-MAD and D3 (200 atoms): 730 s on 16 vCPUs (AMD EPYC).", "r²SCAN+rVV10 potentials and edges of a bulk crystal in our DFT code, 2 runs (2 to 10 atoms): 5 to 12 s each on 16 vCPUs (AMD EPYC).", "HSE06 band edges of a bulk crystal in our DFT code, 2 runs (2 to 10 atoms): 4 to 33 s each on 16 vCPUs (AMD EPYC).", "r²SCAN+rVV10 relaxation of a slab in our DFT code, 3 runs (80 to 200 atoms): 27 to 1,909 s each on 16 vCPUs (AMD EPYC).", "r²SCAN+rVV10 single point of a slab in our DFT code, 3 runs (80 to 200 atoms): 19 to 157 s each on 16 vCPUs (AMD EPYC)."]}